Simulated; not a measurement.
{"material": "P-3m1 Ge₂Sb₂Te₅(0001) on P-3m1 CaCd₂As₂(0001)", "family": "junctions of semiconductors and insulators", "design": {"substrate": "CaCd2As2", "film": "Ge2Sb2Te5", "fit": 1}, "method": "One abrupt interface between two stoichiometric slabs in vacuum, at 0 K, with the film strained to the substrate. Indices are on the axes of each space group's standard setting. Each crystal was relaxed beforehand in r²SCAN+rVV10 in VASP. The learned potential PET-MAD ranked its faces and endings, and with D3 chose the arrangement, and but for magnetic metals and some other magnets set the film's thinning and inner displacements and each slab's far face, which DFT holds as they are. r²SCAN+rVV10 in our DFT code (PAW, 480 eV, dipole correction) relaxed up to 6 Å on each side of the interface, and the same atoms of each slab alone, for up to three pairs of endings. The values are those of the pair with the highest work of separation less the cost of its two cuts, which is the potential's less what the bare slabs gain in DFT. Band edges are those of the unstrained bulk crystals in HSE06, plus any spin–orbit shift from r²SCAN in VASP, lined up by the atoms' potentials in each slab's middle, and followed to the interface along any field there.", "check_against_measurements": {"summary": "The valence offsets were compared with published measurements on 103 pairs, whatever face was measured, and the conduction offsets on 40, many of them derived from measured gaps. They were 0.91 and 0.93 eV off (root mean square). Half of the valence offsets were within 0.38 eV, but 19 missed by over 1 eV, and the worst by 3.9 eV. Sorted afterwards, those with a face that is said to be made neutral by a partly filled plane, or with a warning of a field, did no better than predicting no change, and those with a gap of over 6 eV were about 1.2 eV off. The work and the dipole are unchecked. About a fifth of the library was added after this comparison: most of its magnets, ordered alloys and semimetals, every crystal of over 24 atoms, and those with Pr, Nd or a noble gas.", "properties": {"valence offset": {"bar": "missed, with a mean error in a change of 0.92 eV, against a bar of 0.35 and 1.76 for predicting no change", "least_change_taken_as_resolved": "0.95 eV"}, "conduction offset": {"bar": "missed, with a mean error in a change of 0.70 eV, against a bar of 0.35 and 1.42 for predicting no change", "least_change_taken_as_resolved": "0.95 eV"}}}, "warnings": ["Spin–orbit coupling may close or invert Ge₂Sb₂Te₅'s gap, which these edges don't allow for, so they may be out by a few tenths of an eV.", "Ge₂Sb₂Te₅ is a small ordered cell, which stands for a crystal whose mixed atoms are usually disordered. Its gap and band edges may differ from a random one's by a few tenths of an eV.", "Nothing tests how far the two crystals would react in time, or whether this interface could be grown. Other faces, endings or oxygen contents can give very different values."], "caution": "Some of these results are doubtful; see the notes after them.", "substrate": {"formula": "CaCd2As2", "space_group": "P-3m1", "lattice_lengths_A": [4.398, 4.398, 7.155], "face": "(0001)", "cells_in_the_ending": 1, "outer_planes_before_relaxing": "Cd, As at 0.9 Å, Ca at 2.6 Å", "on_the_relaxed_bare_face": "each element's outermost atom lies at a depth of 0.0 Å for Cd, 0.6 Å for As and 2.4 Å for Ca", "hse06_gap_eV": 0.91, "r2scan_rvv10_gap_without_spin_orbit_coupling_eV": 0.77, "spin_orbit_coupling_included": true, "bare_ionisation_energy_eV": 4.22, "bare_electron_affinity_eV": 3.32}, "film": {"formula": "Ge2Sb2Te5", "space_group": "P-3m1", "lattice_lengths_A": [4.243, 4.243, 17.33], "face": "(0001)", "cells_in_the_ending": 1, "outer_planes_before_relaxing": "Te, Sb at 1.7 Å", "on_the_relaxed_bare_face": "each element's outermost atom lies at a depth of 0.0 Å for Te, 1.6 Å for Sb and 5.2 Å for Ge", "note": "The lattice lengths are the unstrained crystal's, and the bare levels the strained film's.", "hse06_gap_eV": 0.33, "r2scan_rvv10_gap_without_spin_orbit_coupling_eV": 0.37, "spin_orbit_coupling_included": true, "bare_ionisation_energy_eV": 4.95, "bare_electron_affinity_eV": 4.62}, "fit": "1 cell of Ge₂Sb₂Te₅(0001) on 1 of CaCd₂As₂(0001), with [2-1-10] along [11-20], in 16.7 Å² and 38 atoms; the film is strained by +3.6% and +3.6% in the plane and −3.5% along its normal", "values": {"valence_offset_eV": -0.27, "conduction_offset_eV": -0.84, "work_of_separation_J_per_m2": 0.5, "shortest_distance_across_A": 2.99, "interface_dipole_eV": 0.46, "alignment": "staggered (type II), with the lower conduction edge in Ge₂Sb₂Te₅ and the higher valence edge in CaCd₂As₂"}, "standard_errors": {"valence_offset_eV": 0.2, "conduction_offset_eV": 0.2, "interface_dipole_eV": 0.2}, "definitions": {"valence_offset_eV": "The film's valence edge less the substrate's.", "conduction_offset_eV": "The film's conduction edge less the substrate's.", "work_of_separation_J_per_m2": "The energy to part the interface into two relaxed slabs, with the film still strained.", "shortest_distance_across_A": "The shortest distance between an atom of the substrate and one of the film.", "interface_dipole_eV": "How far joining raises the film's levels against the substrate's, from where a common vacuum level puts them.", "standard_errors": "Rough allowances for tied endings, a field in a slab, charge in r²SCAN's bands or a semimetal's gap on the k-mesh. They aren't statistical, and leave out the method's own error."}, "search": ["the learned potential PET-MAD, with D3's dispersion, relaxed 32 placings, and has a work of separation of 0.62 J/m² for this one", "CaCd₂As₂ ends, before relaxing and in one cell of its face, in Cd, As at 0.9 Å, Ca at 2.6 Å", "Ge₂Sb₂Te₅ ends, before relaxing and in one cell of its face, in Te, Sb at 1.7 Å"], "other_endings": [], "bonding": "shortest distance across 2.99 Å (Te–Cd, the film's atom first); contacts within 1.17 times their covalent radii and 0.7 Å of both atoms' shortest: Te–Cd 6.0 per nm² at 2.99 Å", "structure": {"cell_A": [[4.398, 0.0, 0.0], [-2.199, 3.808, 0.0], [0.0, 0.0, 76.8]], "symbols": "Cd As Ca As Cd Cd As Ca As Cd Cd As Ca As Cd Cd As Ca As Cd Te Sb Te Ge Te Ge Te Sb Te Te Sb Te Ge Te Ge Te Sb Te", "substrate_atoms": 20, "positions_from_the_learned_potential_A": [[2.2, 1.27, 8.53], [-0.0, 2.54, 9.1], [0.0, 0.0, 10.9], [2.2, 1.27, 12.58], [0.0, 2.54, 13.49], [2.2, 1.27, 15.4], [0.0, 2.54, 16.34], [0.0, 0.0, 18.03], [2.2, 1.27, 19.71], [0.0, 2.54, 20.65], [2.2, 1.27, 22.56], [0.0, 2.54, 23.49], [0.0, 0.0, 25.18], [2.2, 1.27, 26.87], [0.0, 2.54, 27.8], [2.2, 1.27, 29.71], [-0.0, 2.54, 30.6], [4.39, 0.0, 32.34], [2.19, 1.27, 34.01], [-0.0, 2.52, 34.79], [1.87, 1.79, 68.27], [-0.33, 0.67, 66.64], [-0.33, 3.05, 64.67], [1.86, 2.03, 63.02], [4.07, 0.51, 61.32], [-0.33, 3.29, 59.65], [1.88, 1.81, 58.02], [-0.33, 0.67, 56.07], [-0.32, 3.09, 54.43], [1.86, 1.83, 51.51], [-0.34, 0.69, 49.87], [-0.33, 3.07, 47.92], [1.86, 2.03, 46.29], [4.07, 0.51, 44.6], [-0.33, 3.29, 42.92], [1.88, 1.77, 41.23], [-0.38, 0.67, 39.31], [-0.33, 3.05, 37.66]], "relaxed_positions_A": [[2.2, 1.27, 8.53], [-0.0, 2.54, 9.1], [0.0, 0.0, 10.9], [2.2, 1.27, 12.58], [0.0, 2.54, 13.49], [2.2, 1.27, 15.4], [0.0, 2.54, 16.34], [0.0, 0.0, 18.03], [2.2, 1.27, 19.71], [0.0, 2.54, 20.65], [2.2, 1.27, 22.56], [0.0, 2.54, 23.49], [0.0, 0.0, 25.18], [2.2, 1.27, 26.87], [0.0, 2.54, 27.8], [2.2, 1.27, 29.71], [0.01, 2.54, 30.62], [4.4, -0.0, 32.33], [2.2, 1.27, 34.04], [0.02, 2.52, 34.78], [1.85, 1.79, 68.28], [-0.36, 0.67, 66.64], [-0.35, 3.05, 64.68], [1.83, 2.03, 63.03], [4.04, 0.51, 61.33], [-0.36, 3.29, 59.66], [1.85, 1.81, 58.03], [-0.36, 0.67, 56.07], [-0.35, 3.09, 54.44], [1.84, 1.83, 51.51], [-0.37, 0.69, 49.88], [-0.36, 3.07, 47.93], [1.83, 2.03, 46.3], [4.04, 0.51, 44.6], [-0.36, 3.29, 42.93], [1.87, 1.78, 41.28], [-0.42, 0.67, 39.36], [-0.34, 3.06, 37.7]], "largest_force_eV_per_A": 0.009}, "notes_on_the_results": {"warnings": ["In r²SCAN's narrower gaps the two crystals' bands overlap, so charge that passes between them may make the offsets too small."]}, "run_times": ["structure search with the learned potential PET-MAD and D3 (38 atoms): 74 s on 16 vCPUs (AMD EPYC).", "r²SCAN+rVV10 potentials and edges of a bulk crystal in our DFT code, 2 runs (5 to 9 atoms): 4 to 9 s each on 16 vCPUs (AMD EPYC).", "HSE06 band edges of a bulk crystal in our DFT code, 2 runs (5 to 9 atoms): 9 to 17 s each on 16 vCPUs (AMD EPYC).", "r²SCAN+rVV10 relaxation of a slab in our DFT code, 3 runs (18 to 38 atoms): 14 to 172 s each on 16 vCPUs (AMD EPYC, Intel Xeon).", "r²SCAN+rVV10 single point of a slab in our DFT code, 3 runs (18 to 38 atoms): 13 to 68 s each on 16 vCPUs (AMD EPYC)."]}